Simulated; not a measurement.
{"title": "Ordered monolayers of R–PO(OH)₂ (R = octyl) on bare monoclinic ZrO₂(-111)", "method": "Plane-wave PAW DFT in VASP 6.6.1, at 0 K with no vibrations. rev-vdW-DF2 relaxed the structures, and r²SCAN+rVV10, optB88-vdW and BEEF-vdW are single points on those. The three vdW-DFs use VASP's recommended PAW datasets at 500 eV, and r²SCAN+rVV10 harder ones at 600 eV. The single points have real-space projectors, a dipole correction and on a metal a finer mesh of k-points than the relaxations. Smearing is Gaussian, of 0.15 eV on a metal and otherwise 0.03, and energies are extrapolated to none. At each density, rigid molecules with extended chains were packed from random starts, the learned potential PET-MAD-S with D3 relaxed and varied the best of those, and DFT relaxed the lowest few. The free molecule is the lowest of up to four conformers, with its chain extended. A second search on the potential began from the lowest arrangements of the heads and their protons that it had found with ethyl tails.", "known_errors": "This kind of calculation missed our marks against measured monolayers, each of which was compared at its measured density, or else at the one with the lowest energy per molecule. For 33 layers the change of work function was off by 0.5 to 0.6 eV (69 to 87%, by the functional), mostly too negative, which is about as poor as guessing one value. Only 8 of those were measured from a clean face, and there rev-vdW-DF2 was off by 0.4 eV (56%). The tilts of 22 were off by 23° (109%), mostly too large. The thicknesses of 13 were off by 18%, and the densities of 18 by 19%, both mostly too small. The energies are unchecked. A second, harder search of 55 random layers found a packing over 0.1 eV lower for 3 of them, by up to 0.3 eV (16%). It moved their changes of work function, which depend strongly on the packing, by about 0.14 eV (12%) on average, and by up to 1.6 eV. Finer k-points moved 16 layers' energies by at most 0.02 eV (0.3% on average). The layer is a perfect crystal with at most three molecules in its cell, on a flat face. So small a cell can space the heads unevenly, which overstates a layer's crowding. A real layer has disordered chains, domains and pinholes, and may rebuild the face, as thiolates do on Cu, Ag and Au by binding adatoms. The search started from the stated form of the head, with acidic protons free to move, so another form may be lower. No barrier to forming the layer, or to its falling apart, was calculated. The energies leave out the entropy that a gas loses on binding, and any solvent, so they don't by themselves say which density forms. ", "face": {"name": "bare monoclinic ZrO₂(-111)", "made": "The slab was cut from the bulk crystal, with 3 trilayers, of which the lowest is held. Its back is bare and relaxed. It keeps the lattice constants of r²SCAN+rVV10, and was relaxed again in each layer's own cell."}, "molecule": {"formula": "C₈H₁₉O₃P", "smiles": "OP(=O)(O)CCCCCCCC", "R": "octyl"}, "equation": "R–PO(OH)₂ → RPO₃H* + H*", "notation": "* marks what is on the face, and a negative energy is downhill from the clean face and the gas. The H* is on one of the face's anions. A tilt is from the face's normal, and the thickness runs from the clean face's highest atom to each molecule's highest, both other than H, and is averaged over the cell's molecules. The change of work function is that of the vacuum level over the face, against that under the slab. It leaves out band bending.", "layers": [{"molecules_per_nm²": 4.51, "area_per_molecule_Å²": 22.2, "molecules_in_the_cell": 2, "k_points": "3×3", "energy_of_the_equation_per_molecule_eV": {"rev-vdW-DF2": -3.08, "r²SCAN+rVV10": -3.36, "optB88-vdW": -3.44, "BEEF-vdW": -2.35}, "energy_per_area_in_rev-vdW-DF2_eV_per_nm²": -13.9, "change_of_work_function_eV": {"rev-vdW-DF2": -1.18, "r²SCAN+rVV10": -1.12, "optB88-vdW": -1.17, "BEEF-vdW": -1.06}, "tilt_of_each_tail_degrees": [18, 16], "thickness_Å": 12.1, "gauche_bonds_within_the_cell's_tails": 0, "each_molecule's_bonds_to_the_face_Å": ["O–Zr 2.16, O–Zr 2.17", "O–Zr 2.21"], "packings_relaxed_with_the_potential": 480, "DFT's_other_packings_above_it_eV_per_molecule": [0.02, 0.19], "doubts": ["Some of these results are doubtful; see the notes after them."], "notes_on_the_results": {"doubts": ["A proton has passed between the cell's heads, which hold 0 and 2 acidic H, so the equation gives only their average form."]}}, {"molecules_per_nm²": 2.25, "area_per_molecule_Å²": 44.3, "molecules_in_the_cell": 1, "k_points": "3×3", "energy_of_the_equation_per_molecule_eV": {"rev-vdW-DF2": -3.83, "r²SCAN+rVV10": -4.24, "optB88-vdW": -4.17, "BEEF-vdW": -3.22}, "energy_per_area_in_rev-vdW-DF2_eV_per_nm²": -8.6, "change_of_work_function_eV": {"rev-vdW-DF2": -1.1, "r²SCAN+rVV10": -1.04, "optB88-vdW": -1.09, "BEEF-vdW": -0.99}, "tilt_of_each_tail_degrees": [67], "thickness_Å": 6.4, "gauche_bonds_within_the_cell's_tails": 0, "each_molecule's_bonds_to_the_face_Å": ["O–Zr 2.12, O–Zr 2.14, O–Zr 2.32"], "packings_relaxed_with_the_potential": 236, "DFT's_other_packings_above_it_eV_per_molecule": [0.04, 0.12], "notes_on_the_results": {"doubts": ["Protons moved as it relaxed. In each cell the molecules have given 2 to the face, where by the equation they give 1. The values are of the relaxed structure."]}}], "between_the_densities": {"molecules_per_nm²_with_the_lowest_energy_per_molecule": {"rev-vdW-DF2": 2.25, "r²SCAN+rVV10": 2.25, "optB88-vdW": 2.25, "BEEF-vdW": 2.25}, "one_density_is_within_0.05_eV_of_the_lowest_in_every_method": true, "energy_of_each_added_molecule_eV": {"from 2.25 to 4.51 per nm²": {"rev-vdW-DF2": -2.3, "r²SCAN+rVV10": -2.5, "optB88-vdW": -2.7, "BEEF-vdW": -1.5}}, "note": "An added molecule's energy is a small difference between two layers, which magnifies their errors several times."}, "structure_of_one_layer": {"molecules_per_nm²": 4.51, "cell_Å": [[6.32, 3.705, 0.0], [-5.65, 3.705, 0.0], [0.0, 0.0, 42.0]], "atoms_Å": ["O -3.97 3.23 1.00 held", "O 5.03 4.15 1.45 held", "O -1.21 4.24 1.54 held", "Zr -2.44 2.35 1.90 held", "O 2.58 4.36 1.93 held", "Zr 3.83 2.60 2.15 held", "Zr 0.66 3.83 2.43 held", "O 1.80 2.03 2.14 held", "Zr 0.59 0.35 2.43 held", "O 0.23 5.85 2.95 held", "O -0.56 2.26 3.15 held", "O -3.38 3.10 3.50 held", "O 3.76 2.95 4.15", "O 1.04 3.91 4.53", "O 0.24 0.30 4.75", "Zr -0.11 5.78 5.09", "O -1.40 4.16 5.25", "Zr -0.27 2.30 5.30", "Zr -3.36 3.55 5.51", "O -2.23 1.72 5.57", "Zr 2.82 3.85 5.79", "O 1.79 1.87 6.05", "O 1.66 5.68 6.33", "O 4.54 2.95 6.68", "O -0.28 2.66 7.37", "O -3.03 3.67 7.73", "O 2.44 3.70 7.93", "Zr 1.43 1.75 8.17", "O 0.20 0.14 8.53", "Zr 1.99 5.71 8.54", "Zr 4.53 3.34 8.75", "O -0.01 5.11 8.68", "Zr -1.25 3.51 9.03", "O -2.31 1.61 9.16", "O -2.49 5.42 9.52", "O 0.49 2.60 9.86", "O -4.54 2.22 10.69", "P -5.57 3.07 11.53", "O -4.97 4.48 11.76", "O -6.94 3.12 10.84", "C -5.71 2.27 13.15", "C -6.47 3.11 14.19", "C -6.42 2.51 15.60", "C -7.11 3.42 16.62", "C -7.07 2.89 18.05", "C -7.75 3.82 19.06", "C -7.70 3.30 20.50", "C -8.36 4.25 21.50", "H -3.30 1.74 11.65", "H -4.68 2.08 13.49", "H -6.15 1.28 12.99", "H -7.51 3.26 13.87", "H -6.03 4.12 14.24", "H -5.37 2.35 15.90", "H -6.89 1.51 15.61", "H -8.17 3.58 16.31", "H -6.64 4.42 16.59", "H -7.56 1.89 18.09", "H -6.02 2.72 18.35", "H -7.27 4.82 19.02", "H -8.80 3.99 18.76", "H -6.65 3.12 20.79", "H -8.19 2.31 20.54", "H -8.34 3.84 22.52", "H -9.42 4.44 21.23", "H -7.85 5.22 21.52", "O -1.66 3.70 11.19", "P -1.75 2.98 12.53", "O -2.60 1.66 12.39", "O -0.37 2.56 13.13", "C -2.50 4.02 13.78", "C -2.55 3.38 15.17", "C -3.28 4.28 16.17", "C -3.27 3.72 17.59", "C -3.96 4.65 18.60", "C -3.91 4.13 20.03", "C -4.58 5.07 21.03", "C -4.51 4.57 22.47", "H 0.10 1.76 12.59", "H -3.50 4.27 13.40", "H -1.94 4.97 13.80", "H -1.53 3.18 15.52", "H -3.06 2.40 15.11", "H -4.33 4.43 15.84", "H -2.82 5.28 16.17", "H -2.22 3.55 17.91", "H -3.76 2.73 17.61", "H -3.48 5.65 18.55", "H -5.01 4.81 18.29", "H -4.40 3.13 20.08", "H -2.86 3.97 20.33", "H -5.64 5.22 20.74", "H -4.11 6.07 20.97", "H -5.00 5.26 23.18", "H -3.46 4.45 22.80", "H -4.99 3.58 22.58", "H -2.50 5.42 10.50", "H 0.51 1.94 10.62"]}, "run_times": ["rev-vdW-DF2 relaxation of a molecule in VASP, with the learned potential PET-MAD-S choosing the steps, 4 runs (31 atoms): 406 to 775 s each on 32 vCPUs (AMD EPYC).", "single points of a molecule in VASP, in rev-vdW-DF2, optB88-vdW, BEEF-vdW (31 atoms): 419 s on 32 vCPUs (AMD EPYC).", "single points of a molecule in VASP, in r²SCAN+rVV10 (31 atoms): 472 s on 32 vCPUs (AMD EPYC).", "search over packings with the learned potential PET-MAD-S and D3, 10 runs (62 to 98 atoms): 543 to 1,265 s each on 32 vCPUs (AMD EPYC, Intel Xeon).", "rev-vdW-DF2 relaxation in VASP, with the learned potential PET-MAD-S choosing the steps, 6 runs (67 to 98 atoms): 460 to 1,450 s each on 32 vCPUs (AMD EPYC, Intel Xeon).", "rev-vdW-DF2 relaxation in VASP, with the learned potential PET-MAD-S choosing the steps, 3 runs (36 atoms): 517 to 799 s each on 16 vCPUs (AMD EPYC, Intel Xeon).", "single points in VASP, in rev-vdW-DF2, optB88-vdW, BEEF-vdW, 2 runs (67 to 98 atoms): 580 to 787 s each on 32 vCPUs (AMD EPYC).", "single points in VASP, in r²SCAN+rVV10, 3 runs (36 to 98 atoms): 767 to 1,920 s each on 32 vCPUs (AMD EPYC, Intel Xeon).", "single points in VASP, in rev-vdW-DF2, with spin, 2 runs (67 to 98 atoms): 432 to 652 s each on 32 vCPUs (AMD EPYC).", "single points in VASP, in rev-vdW-DF2, optB88-vdW, BEEF-vdW (36 atoms): 1,138 s on 16 vCPUs (AMD EPYC).", "search over packings with the learned potential PET-MAD-S and D3, 10 runs (49 to 67 atoms): 247 to 576 s each on 16 vCPUs (AMD EPYC, Intel Xeon)."]}